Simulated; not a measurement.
{"property": "nucleation of a metal on a surface: a small cluster", "metal": "Re", "atoms": 2, "substrate": "4H-SiC(0001), with one H on each top Si atom", "series": ["Re clusters on 4H-SiC(0001), with one H on each top Si atom, by the number of atoms", "Clusters of 2 atoms on 4H-SiC(0001), with one H on each top Si atom, by the metal", "Clusters of 2 Re atoms, by the substrate"], "slab": "The slab was cut from the bulk crystal, with 4 bilayers and an H-capped back. The lowest bilayer and its H are held. Its cell has 120 atoms. It ends on a hexagonally stacked bilayer, which is one of this polytype's two sorts of terrace.", "method": "Plane-wave PAW DFT, with a dipole correction, a 2×2 k-mesh and 0.03 eV of Gaussian smearing, from which the energies are extrapolated to none. r²SCAN+rVV10 (cutoff 510 eV) chose the structures. PBEsol (510 eV) and rev-vdW-DF2 (510 eV) relaxed those again wherever they give a value, with no wider search. All are on r²SCAN+rVV10's lattice. HSE06+D3(BJ) (510 eV) gives single points on r²SCAN+rVV10's structures. In the DFT code each final energy had a search for lower electronic states with collinear spins, which doesn't try every magnetic order. There is no spin–orbit, zero-point or thermal term, and no vibrations were calculated. The free atom is in each method's lowest state, which needn't be the real atom's.", "search": "The learned potentials PET-MAD-S v1.6.0 and PET-OMat-S v1.0.0 (with D3) and a third one relaxed 430 random, grown and altered starts, and any that split or came within 4.3 Å of its periodic image was dropped. r²SCAN+rVV10 at 450 eV on a 1×1 k-mesh shifted off Γ began to relax 8 of their low structures, and went on with 2, of which 1 had the full settings. A potential also chose some of the relaxations' steps, but every structure here ends on DFT's own forces (at most 0.06 eV/Å, or 0.08 in the other relaxed methods).", "definitions": "On the learned potentials most of this metal's clusters break bonds of this surface, so flat and heaped ones aren't compared. The energies are of the lowest structure that was met by relaxing clusters onto the surface, and include any reaction, so the binding against free atoms is only a lower bound. A positive binding is a gain.", "known_errors": "This method missed our own marks against measurements. In r²SCAN+rVV10, dimers' binding on metals had a median error of 47% (0.09 eV; always guessing the measured median gives 34%), too strong in 6 of 14, with the right sign in 10 of 11 changes over 0.1 eV. Lone atoms' binding, nearly all on metals, had a median error of 26% (0.53 eV; always guessing the measured median gives 15%), too strong in 21 of 26, with the right sign in 48 of 62 changes over 0.1 eV. Whether the flat cluster of six is the lower gave the observed wetting in 50 of 59 pairs, and wrongly said 'wets' in 9 and 'does not wet' in 0, while guessing that metals alone are wetted gets 50. No nitride, silica or passivated face was among these. A search of twice the effort from another seed, on 5 random pairs of this sort, ended over 0.1 eV lower for 3 of 10 structures and as much higher for 1 (by at most 0.6 eV, or 4% of that one's binding against free atoms).", "doubts": ["Some of these results are doubtful; see the notes after them."], "energies_eV": {"binding per atom, against lone adatoms": {"r²SCAN+rVV10": 1.06, "PBEsol": 1.0, "rev-vdW-DF2": 1.23, "HSE06+D3(BJ)": 1.1}, "energy per atom over the bulk metal": {"r²SCAN+rVV10": 3.76, "PBEsol": 3.6, "rev-vdW-DF2": 3.58}, "binding per atom, against free atoms": {"r²SCAN+rVV10": 4.2, "PBEsol": 5.19, "rev-vdW-DF2": 4.5, "HSE06+D3(BJ)": 4.02}}, "agreement_on_the_sign": {"binding per atom, against lone adatoms": "all 4 methods agree"}, "structures_in_r²SCAN+rVV10": {"surface_cell_ang": [[10.65, 0.0], [-5.33, 9.22]], "lowest": {"shape": "a line", "distances_between_neighbours_ang": [2.18], "each_atom's_nearest_in_the_slab_ang": ["H 1.66, H 1.91, Si 2.38", "H 1.67, Si 2.37"], "heights_over_the_clean_slab's_highest_atom_but_H_ang": [2.11, 2.21], "slab_bonds_parted": {"H–Si": 2}, "largest_move_of_a_slab_atom_but_H_ang": 0.16, "bader_charge_e": 0.1, "atoms'_Hirshfeld_moments_muB": [0.0, 0.0], "moment_of_the_cell_muB": 0.0, "highest_filled_and_lowest_empty_level_on_the_mesh_from_the_vacuum_eV": [-4.91, -3.4], "binding_within_the_cluster_lifted_off_and_frozen_eV": 2.91, "binding_of_that_frozen_cluster_to_the_slab_eV": 5.49, "distance_to_its_periodic_image_ang": 8.6, "atoms_from_its_middle_ang": ["Re 0.24 -1.06 -0.05", "Re -0.24 1.06 0.05"], "nearest_slab_atoms_ang": ["H 1.71 -1.02 0.72", "H -1.61 0.89 0.98", "H -1.20 -2.22 -0.53", "H 1.30 2.03 -0.55", "Si -1.17 0.72 -2.11", "Si 1.31 -0.86 -2.17", "Si -1.19 -2.31 -2.19", "H -1.25 3.70 -0.65", "Si 1.32 2.15 -2.20", "H 1.34 -3.86 -0.69", "C 0.53 0.66 -2.94", "C 0.54 -2.44 -2.87"]}}, "states_in_HSE06+D3(BJ)": {"lowest": {"moment_of_the_cell_muB": 0.0, "highest_filled_and_lowest_empty_level_on_the_mesh_from_the_vacuum_eV": [-5.33, -3.02]}, "clean slab": {"band_edges_from_the_vacuum_on_a_3x3_mesh_through_Gamma_eV": [-6.5, -3.08]}}, "lone_adatom": {"binding_against_the_free_atom_eV": {"r²SCAN+rVV10": 3.14, "PBEsol": 4.18, "rev-vdW-DF2": 3.28, "HSE06+D3(BJ)": 2.92}, "in_r²SCAN+rVV10": {"each_atom's_nearest_in_the_slab_ang": ["H 1.66, H 1.67, H 1.87, Si 2.37, Si 2.38, C 2.39, Si 2.57"], "heights_over_the_clean_slab's_highest_atom_but_H_ang": [1.67], "slab_bonds_parted": {"H–Si": 2}, "largest_move_of_a_slab_atom_but_H_ang": 0.11, "bader_charge_e": 0.13, "atoms'_Hirshfeld_moments_muB": [0.8], "moment_of_the_cell_muB": 1.0, "highest_filled_and_lowest_empty_level_on_the_mesh_from_the_vacuum_eV": [-5.78, -4.61]}}, "free_atom's_unpaired_electrons": {"r²SCAN+rVV10": 5.0, "PBEsol": 5.0, "rev-vdW-DF2": 5.0, "HSE06+D3(BJ)": 5.0}, "bulk_metal_cohesive_energy_eV": {"r²SCAN+rVV10": 7.96, "PBEsol": 8.79, "rev-vdW-DF2": 8.08}, "clean_slab_in_r²SCAN+rVV10": {"band_edges_from_the_vacuum_on_a_3x3_mesh_through_Gamma_eV": [-6.13, -3.29]}, "notes_on_the_results": {"doubts": ["On the learned potentials, bonds of the slab parted under 100% of the clusters of four that were let down on it. Such structures are many, so a lower one may well have been missed, for the lone adatom too."]}, "run_times": ["relaxations with a learned potential, and not DFT, 3 runs (121 to 122 atoms): 5 to 19 s each on one shared H100.", "search for a cluster's structures on the learned potential PET-MAD-S v1.6.0, 2 runs (121 to 122 atoms): 602 to 823 s each on 8 vCPUs (AMD EPYC, Intel Xeon).", "search for a cluster's structures on the learned potential PET-OMat-S v1.0.0, 2 runs (121 to 122 atoms): 420 to 764 s each on 8 vCPUs (AMD EPYC, Intel Xeon).", "r²SCAN+rVV10 points of a first look at a cluster, in the DFT code, 11 runs (121 to 122 atoms): 13 to 18 s each on one H100.", "r²SCAN+rVV10 points of a first look at a cluster (first steps chosen on PET-MAD-S v1.6.0, corrected to them), in the DFT code, 2 runs (121 to 122 atoms): 24 to 26 s each on one H100.", "r²SCAN+rVV10 points of a first look at a cluster (first steps chosen on PET-OMat-S v1.0.0, corrected to them), in the DFT code, 3 runs (121 to 122 atoms): 21 to 33 s each on one H100.", "r²SCAN+rVV10 points that relax a cluster (first steps chosen on PET-OMat-S v1.0.0, corrected to them), in the DFT code, 2 runs (122 atoms): 22 to 45 s each on one H100.", "r²SCAN+rVV10 points that relax a cluster, with the search for lower states (first steps chosen on PET-OMat-S v1.0.0, corrected to them), in the DFT code (122 atoms): 27 s on one H100.", "PBEsol points that relax a cluster, with the search for lower states (first steps chosen on PET-OMat-S v1.0.0, corrected to them), in the DFT code (122 atoms): 33 s on one H100.", "rev-vdW-DF2 points that relax a cluster, with the search for lower states (first steps chosen on PET-OMat-S v1.0.0, corrected to them), in the DFT code (122 atoms): 22 s on one H100.", "HSE06+D3(BJ) single point of a cluster on its slab, with the search for lower states, in the DFT code, 2 runs (121 to 122 atoms): 33 to 43 s each on one H100.", "r²SCAN+rVV10 single points of a cluster lifted off its slab, with the search for lower states, in the DFT code (2 atoms): 12 s on one H100.", "r²SCAN+rVV10 relaxation of a clean slab (120 atoms): 79 s on 16 vCPUs (AMD EPYC).", "test of whether clusters break a slab's bonds, on the learned potential PET-MAD-S v1.6.0 (124 atoms): 403 s on 4 vCPUs (AMD EPYC).", "test of whether clusters break a slab's bonds, on the learned potential PET-OMat-S v1.0.0 (124 atoms): 204 s on 4 vCPUs (Intel Xeon).", "drawing of a cluster's random starts, 5 runs (121 to 123 atoms): 3 s each on 4 vCPUs (AMD EPYC).", "r²SCAN+rVV10 points that relax a cluster, in the DFT code (121 atoms): 14 s on one H100.", "r²SCAN+rVV10 points that relax a cluster (first steps chosen on PET-MAD-S v1.6.0, corrected to them), in the DFT code (121 atoms): 29 s on one H100.", "r²SCAN+rVV10 points that relax a cluster, with the search for lower states, in the DFT code (121 atoms): 20 s on one H100.", "PBEsol relaxation of a clean slab, 2 runs (120 atoms): 12 to 90 s each on 16 vCPUs (AMD EPYC).", "PBEsol points that relax a cluster, with the search for lower states, in the DFT code (121 atoms): 23 s on one H100.", "rev-vdW-DF2 relaxation of a clean slab, 2 runs (120 atoms): 23 to 136 s each on 16 vCPUs (AMD EPYC).", "rev-vdW-DF2 points that relax a cluster, with the search for lower states, in the DFT code (121 atoms): 24 s on one H100.", "r²SCAN+rVV10 single point of a clean slab, with the search for lower states, in the DFT code (120 atoms): 78 s on 16 vCPUs (AMD EPYC).", "r²SCAN+rVV10 states of a free atom in the DFT code (1 atoms): 32 s on 8 vCPUs (AMD EPYC).", "r²SCAN+rVV10 relaxation of a bulk metal in the DFT code (2 atoms): 18 s on 8 vCPUs (AMD EPYC).", "r²SCAN+rVV10 single point of a clean slab, for its band edges, in the DFT code (120 atoms): 10 s on one H200.", "PBEsol single point of a clean slab, with the search for lower states, in the DFT code (120 atoms): 57 s on 16 vCPUs (AMD EPYC).", "PBEsol states of a free atom in the DFT code (1 atoms): 14 s on 8 vCPUs (AMD EPYC).", "PBEsol relaxation of a bulk metal in the DFT code (2 atoms): 11 s on 8 vCPUs (AMD EPYC).", "rev-vdW-DF2 single point of a clean slab, with the search for lower states, in the DFT code (120 atoms): 67 s on 16 vCPUs (AMD EPYC).", "rev-vdW-DF2 states of a free atom in the DFT code (1 atoms): 25 s on 8 vCPUs (AMD EPYC).", "rev-vdW-DF2 relaxation of a bulk metal in the DFT code (2 atoms): 15 s on 8 vCPUs (AMD EPYC).", "HSE06+D3(BJ) single point of a clean slab, with the search for lower states, in the DFT code (120 atoms): 38 s on one H200.", "HSE06+D3(BJ) states of a free atom in the DFT code (1 atoms): 29 s on 8 vCPUs (AMD EPYC).", "HSE06+D3(BJ) single point of a clean slab, for its band edges, in the DFT code (120 atoms): 13 s on one H200."]}